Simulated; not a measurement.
{"formula": "KMo2P3O14", "space_group": "P2_1", "property": "Bader charges", "method": {"name": "r²SCAN, with Bader's analysis of the density", "program": "our DFT code", "known_error": "In our tests on over 100 crystals, our DFT code's and VASP's mean charges of an element differed by 0.01 e in the median, and by about 0.3 e at most, in perchlorates, where our DFT code's match a calculation with all the electrons."}, "notes": ["Sites are numbered by element in the order of the structure's list, and are given only where an element's atoms differ by 0.05 e or more.", "A Bader charge is not an oxidation state: in a salt it's usually smaller, and in an alloy it also counts how the atoms share the space.", "Our own script averages the atoms' charges, and gives any maximum of the density on a bond between two like atoms of a non-metal or metalloid to those atoms.", "The remaining notes are on the crystal's structure and ground state.", "In a wide-gap oxide of Ti, V, Nb, Ta, Mo or W, the gap in r²SCAN is typically 0 to 15% below the measured edge of absorption, by our tests."], "structure": {"cell": {"a": 8.177, "b": 6.308, "c": 11.752, "beta": 96.36}, "sites": [["K", "2a", 0.1408, 0.0003, 0.2563], ["Mo", "2a", 0.2235, 0.3924, 0.0284], ["Mo", "2a", 0.2239, 0.6292, 0.5211], ["P", "2a", 0.3519, 0.8826, 0.9986], ["P", "2a", 0.3635, 0.1195, 0.5691], ["P", "2a", 0.432, 0.8533, 0.7632], ["O", "2a", 0.0666, 0.3746, 0.11], ["O", "2a", 0.0622, 0.6463, 0.5989], ["O", "2a", 0.13, 0.4148, 0.8932], ["O", "2a", 0.1337, 0.6172, 0.3845], ["O", "2a", 0.2581, 0.9454, 0.5073], ["O", "2a", 0.2571, 0.0786, 0.028], ["O", "2a", 0.2688, 0.6993, 0.0549], ["O", "2a", 0.269, 0.3261, 0.5526], ["O", "2a", 0.3167, 0.8461, 0.8639], ["O", "2a", 0.3723, 0.0726, 0.7042], ["O", "2a", 0.3915, 0.3642, 0.1892], ["O", "2a", 0.3886, 0.677, 0.6812], ["O", "2a", 0.4649, 0.6258, 0.4615], ["O", "2a", 0.4667, 0.3972, 0.9664]], "relaxed_in": "r²SCAN", "starting_structure": "a guess, made by putting other elements into another crystal's structure, and relaxing or resizing it with learned potentials"}, "values": {"mean_charges_e": {"K": 0.92, "Mo": 2.85, "P": 3.9, "O": -1.31}, "charges_of_unlike_sites_e": {"O1": -0.79, "O2": -0.82, "O3": -0.81, "O4": -0.81, "O5": -1.45, "O6": -1.46, "O7": -1.44, "O8": -1.44, "O9": -1.6, "O10": -1.59, "O11": -1.53, "O12": -1.52, "O13": -1.52, "O14": -1.52}, "mean_basin_volumes_Å3": {"K": 21.4, "Mo": 9.1, "P": 2.8, "O": 16.9}}, "ground_state": {"method": "r²SCAN", "program": "our DFT code", "energy_above_hull_meV_per_atom": 0, "magnetic_order": "none"}, "notes_on_the_results": {"notes": ["The basins leave out 6% of the cell, where the density is under 0.001 electrons per bohr³."]}, "run_times": {"this_property": ["Our DFT code, r²SCAN single point with Bader charges (40 atoms, 72 k-points): 54 s on 16 vCPUs (Intel Xeon)."]}}